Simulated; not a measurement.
{"formula": "Mn17S18", "space_group": "R-3m", "property": "orbital make-up of the electronic states", "method": {"name": "r²SCAN, with Löwdin's projections of the states", "program": "our DFT code", "known_error": "In our tests on 61 crystals, our DFT code and VASP agreed within 0.05 eV on a centre and 1 point on a share nine times in ten, but another choice of orbitals often changes a share by 10 to 60% of itself, and typically moves a centre by 0.1 eV, or by 0.3 for an early metal's d and 0.7 for a metal's p."}, "notes": ["Our DFT code projects the states on free atoms' orbitals, made orthogonal by Löwdin's method, and our own script averages over energy, so counts and shares are approximate.", "A shell's centre is the mean energy of the middle 80% of its filled states, over all its element's atoms, and its marks are the means around their 10% and 90% points. Its count includes its share of the bonds, so a formally empty shell has one too.", "Energies are from the Fermi level, and states are counted down to −12 eV, or −17 for S 3p. A shell may have gaps between its marks, so its centre is a mean and needn't be a level. Weight in a distant band can pull a mark far out, and the centre too.", "Densities of states are of both spins, and are converged to about 5%, except beside narrow peaks and in dips. Those at the Fermi level are averaged over about 0.1 eV, so beside a steep edge they take in its tail.", "The rest of the states lies in shells that aren't named, such as most elements' outer s, or in no orbital, as between the atoms. Most metals' empty p shells aren't projected on, so their neighbours' counts and shares take in part of that weight.", "The remaining notes are on the crystal's structure and ground state.", "Without a U, r²SCAN can turn an insulating sulfide or selenide with moments into a metal, as r²SCAN did GaV₄S₈ in our tests, though most such metals had no gap in HSE06 either.", "r²SCAN can give a metal moments that are too large, or that the real one lacks, and can choose the wrong order.", "r²SCAN's large moments on Mn made several metals' volumes over 5% too large in our tests."], "values": {"filled_shells": {"Mn 3d": {"electrons_per_atom": 5.3, "centre_eV": -2.75, "lower_mark_eV": -4.5, "upper_mark_eV": -0.7}, "S 3p": {"electrons_per_atom": 5.0, "centre_eV": -3.45, "lower_mark_eV": -5.5, "upper_mark_eV": -0.7}}, "states_at_the_fermi_level_per_eV_per_atom": 0.41, "mean_states_per_eV_per_atom_in_ranges_from_the_fermi_level": {"−1.5 to 0 eV": 0.67, "−0.3 to 0 eV": 0.6, "0 to 0.3 eV": 0.19, "0 to 1.5 eV": 0.043}, "shares_at_the_fermi_level_percent": {"S 3p": 56, "Mn 3d": 40, "the rest": 4}, "states_at_the_fermi_level_per_eV_per_atom_of_its_element": {"Mn 3d": 0.34, "S 3p": 0.45}}, "structure": {"cell": {"a": 10.772, "c": 17.942}, "sites": [["Mn", "3a", 0, 0, 0], ["Mn", "6c", 0, 0, 0.1708], ["Mn", "6c", 0, 0, 0.3441], ["Mn", "18f", 0.3283, 0, 0], ["Mn", "18g", 0.3269, 0, 0.5], ["S", "18h", 0.1115, 0.8885, 0.252], ["S", "18h", 0.1142, 0.8858, 0.5863], ["S", "18h", 0.1101, 0.8899, 0.9148]], "relaxed_in": "r²SCAN", "starting_structure": "a guess, made by putting other elements into another crystal's structure, and relaxing or resizing it with learned potentials"}, "ground_state": {"method": "r²SCAN", "program": "our DFT code", "energy_above_hull_meV_per_atom": 41, "magnetic_order": "ferrimagnetic"}, "notes_on_the_results": {"notes": ["Within 1.5 eV of the Fermi level the density of states, per eV and atom and averaged over about 0.1 eV, is highest (1.02) at −0.60 eV. It stays above half of that from −1.13 to −0.03 eV. Unaveraged, it is under 0.002, as in a gap or a very light band, from about +0.44 to +1.34 eV.", "The remaining notes are on the crystal's structure and ground state.", "The ground state's Fermi level lies about 0.4 eV below a gap of about 0.9 eV, with 2 holes between them for every 35 atoms."]}, "run_times": {"this_property": ["Our DFT code, r²SCAN single point with density of states (35 atoms, 5×5×5 k-mesh, 8×8×8 k-mesh for the density of states, spin-polarised): 2.8 min on 16 vCPUs (AMD EPYC)."]}}